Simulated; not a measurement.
{"material": "I-42m Cu₂ZnSiTe₄(001) on Fd-3m MgAl₂O₄(100)", "family": "junctions of semiconductors and insulators", "design": {"substrate": "MgAl2O4", "film": "Cu2ZnSiTe4", "fit": 1}, "method": "One abrupt interface between two stoichiometric slabs in vacuum, at 0 K, with the film strained to the substrate. Indices are on the axes of each space group's standard setting. Each crystal was relaxed beforehand in r²SCAN+rVV10 in VASP. The learned potential PET-MAD ranked its faces and endings, and with D3 chose the arrangement, and but for magnetic metals and some other magnets set the film's thinning and inner displacements and each slab's far face, which DFT holds as they are. r²SCAN+rVV10 in our DFT code (PAW, 480 eV, dipole correction) relaxed up to 6 Å on each side of the interface, and the same atoms of each slab alone, for up to three pairs of endings. The values are those of the pair with the highest work of separation less the cost of its two cuts, which is the potential's less what the bare slabs gain in DFT. That pair's bare substrate is then looked up in a table, made once beforehand, of the slabs that this library's calculations relaxed for the same cut of that face. The lowest in the same cell and on the same k-mesh is taken, unless one on another mesh, or in a smaller cell that tiles this one, is clearly lower. Any with more paired anions is passed over. The table's slab is run as it stands, in this cell and on this k-mesh, and here it's 0.81 J/m² lower than the search's own. So the work of separation, the substrate's bare levels and the dipole are that slab's. The bare film is the search's own, and may not be its lowest. The film is then joined to that slab again, as it is wherever under 0.5 J/m² of work is left. On that build the new cell ends 0.44 J/m² below the first, so it's reported, and its positions from the learned potential are that placing's. The single points of both bare slabs are then that build's too, as are the bulk runs that line the slabs up. HSE06's edges are from an earlier build, and keep the places that they have there against the middle of r²SCAN+rVV10's gap. Band edges are those of the unstrained bulk crystals in HSE06, plus any spin–orbit shift, lined up by the atoms' potentials in each slab's middle, and followed to the interface along any field there. The spin–orbit shifts of Cu₂ZnSiTe₄ are from r²SCAN in VASP.", "check_against_measurements": {"summary": "The valence offsets were compared with published measurements on 103 pairs, whatever face was measured, and the conduction offsets on 40, many of them derived from measured gaps. They were 0.91 and 0.93 eV off (root mean square). Half of the valence offsets were within 0.38 eV, but 19 missed by over 1 eV, and the worst by 3.9 eV. Sorted afterwards, those with a face that is said to be made neutral by a partly filled plane, or with a warning of a field, did no better than predicting no change, and those with a gap of over 6 eV were about 1.2 eV off. The work and the dipole are unchecked. About a fifth of the library was added after this comparison: most of its magnets, ordered alloys and semimetals, every crystal of over 24 atoms, and those with Pr, Nd or a noble gas.", "properties": {"valence offset": {"bar": "missed, with a mean error in a change of 0.92 eV, against a bar of 0.35 and 1.76 for predicting no change", "least_change_taken_as_resolved": "0.95 eV"}, "conduction offset": {"bar": "missed, with a mean error in a change of 0.70 eV, against a bar of 0.35 and 1.42 for predicting no change", "least_change_taken_as_resolved": "0.95 eV"}}}, "known_limit": "Our DFT code often warns that a k-mesh, which is shifted off Γ, lacks the crystal's symmetry. For 107 bulk crystals with that warning, the HSE06 gaps were within 0.1 eV of VASP's. Its effect on the slabs is untested.", "warnings": ["Nothing tests how far the two crystals would react in time, or whether this interface could be grown. Other faces, endings or oxygen contents can give very different values."], "caution": "Some of these results are doubtful; see the notes after them.", "substrate": {"formula": "MgAl2O4", "space_group": "Fd-3m", "lattice_lengths_A": [8.062, 8.062, 8.062], "face": "(100)", "cells_in_the_ending": 1, "outer_planes_before_relaxing": "AlO₂, Mg at 1.1 Å, Al₂O₄ at 2.1 Å (the cut goes through a plane of Al₂O₄, and leaves it partly filled, with AlO₂)", "on_the_relaxed_bare_face": "each element's outermost atom lies at a depth of 0.0 Å for O, 1.0 Å for Al and 1.2 Å for Mg", "hse06_gap_eV": 7.27, "r2scan_rvv10_gap_without_spin_orbit_coupling_eV": 6.23, "spin_orbit_coupling_included": false, "bare_ionisation_energy_eV": 8.95, "bare_electron_affinity_eV": 1.68}, "film": {"formula": "Cu2ZnSiTe4", "space_group": "I-42m", "lattice_lengths_A": [5.952, 5.952, 11.845], "face": "(001)", "cells_in_the_ending": 1, "outer_planes_before_relaxing": "Cu, Te₂ at 1.4 Å, ZnSi at 3.0 Å (the cut goes through a plane of Cu₂, and leaves it partly filled, with Cu)", "on_the_relaxed_bare_face": "each element's outermost atom lies at a depth of 0.0 Å for Cu, 0.2 Å for Te, 1.8 Å for Zn and 1.9 Å for Si", "note": "The lattice lengths are the unstrained crystal's, and the bare levels the strained film's.", "hse06_gap_eV": 0.88, "r2scan_rvv10_gap_without_spin_orbit_coupling_eV": 0.51, "spin_orbit_coupling_included": true, "bare_ionisation_energy_eV": 4.57, "bare_electron_affinity_eV": 3.69}, "fit": "1 cell of Cu₂ZnSiTe₄(001) on 1 of MgAl₂O₄(100), with [100] along [011], in 32.5 Å² and 95 atoms; the film is strained by −4.2% and −4.2% in the plane and +5.1% along its normal", "values": {"valence_offset_eV": null, "conduction_offset_eV": null, "work_of_separation_J_per_m2": null, "shortest_distance_across_A": null, "interface_dipole_eV": null, "alignment": null}, "standard_errors": {}, "definitions": {"valence_offset_eV": "The film's valence edge less the substrate's.", "conduction_offset_eV": "The film's conduction edge less the substrate's.", "work_of_separation_J_per_m2": "The energy to part the interface into two relaxed slabs, with the film still strained.", "shortest_distance_across_A": "The shortest distance between an atom of the substrate and one of the film.", "interface_dipole_eV": "How far joining raises the film's levels against the substrate's, from where a common vacuum level puts them."}, "search": ["MgAl₂O₄ ends, before relaxing and in one cell of its face, in AlO₂, Mg at 1.1 Å, Al₂O₄ at 2.1 Å (the cut goes through a plane of Al₂O₄, and leaves it partly filled, with AlO₂)", "Cu₂ZnSiTe₄ ends, before relaxing and in one cell of its face, in Cu, Te₂ at 1.4 Å, ZnSi at 3.0 Å (the cut goes through a plane of Cu₂, and leaves it partly filled, with Cu)"], "other_endings": [], "bonding": null, "structure": {"cell_A": [[5.7, 0.0, 0.0], [0.0, 5.7, 0.0], [0.0, 0.0, 57.6]], "symbols": "O Al O Mg O O Al Al O O Mg O O Al Al O O Mg O O Al Al O O Mg O O Al Al O O Mg O O Al Al O O Mg O O Al Al O O Mg O O Al Al O O Mg O O Al Al O O Mg O Al O Cu Te Te Zn Si Te Te Cu Cu Te Te Zn Si Te Te Cu Cu Te Te Zn Si Te Te Cu Cu Te Te Zn Si Te Te Cu", "substrate_atoms": 63, "positions_from_the_learned_potential_A": [[1.28, 3.2, 7.17], [5.66, 3.94, 7.8], [4.09, 4.57, 7.72], [2.75, 3.1, 8.34], [5.61, 1.12, 9.41], [0.09, 4.37, 9.54], [4.18, 5.61, 9.45], [1.35, 0.05, 9.78], [2.71, 4.44, 9.79], [2.79, 1.27, 9.52], [0.01, 2.7, 10.58], [1.56, 0.08, 11.58], [4.09, 0.01, 11.46], [2.87, 1.45, 11.6], [2.83, 4.28, 11.62], [4.12, 2.85, 11.7], [1.57, 2.84, 11.73], [5.64, 5.7, 12.63], [2.85, 4.12, 13.52], [2.85, 1.58, 13.52], [1.43, 2.85, 13.63], [4.28, 2.85, 13.63], [0.0, 1.58, 13.73], [0.0, 4.12, 13.73], [2.85, 0.0, 14.63], [4.43, 2.85, 15.53], [1.27, 2.85, 15.53], [0.0, 4.28, 15.64], [0.0, 1.43, 15.64], [1.27, 0.0, 15.75], [4.43, 0.0, 15.75], [2.85, 2.85, 16.65], [0.0, 1.27, 17.55], [0.0, 4.43, 17.55], [4.28, 0.0, 17.66], [1.43, 0.0, 17.66], [2.85, 4.43, 17.77], [2.85, 1.27, 17.77], [0.0, 2.85, 18.66], [1.58, 0.0, 19.56], [4.12, 0.0, 19.56], [2.85, 1.43, 19.67], [2.85, 4.28, 19.67], [4.12, 2.85, 19.78], [1.58, 2.85, 19.78], [0.0, 0.04, 20.66], [2.85, 4.09, 21.6], [2.85, 1.58, 21.61], [1.39, 2.8, 21.7], [4.31, 2.8, 21.7], [0.0, 1.63, 21.69], [0.0, 4.18, 21.82], [2.85, 5.69, 22.62], [4.38, 2.93, 23.67], [1.32, 2.93, 23.67], [0.0, 4.32, 23.62], [4.34, 1.47, 24.83], [1.44, 5.49, 24.07], [4.26, 5.49, 24.07], [2.85, 3.84, 24.6], [0.0, 1.56, 25.81], [1.36, 1.47, 24.83], [2.85, 1.97, 25.53], [2.97, 4.44, 50.43], [1.41, 2.7, 50.17], [4.56, 0.47, 50.18], [0.14, 4.44, 48.64], [3.0, 1.59, 48.54], [1.6, 0.17, 46.97], [4.39, 3.01, 46.97], [0.14, 1.59, 45.45], [3.0, 4.44, 45.45], [4.45, 0.13, 43.93], [1.54, 3.05, 43.93], [3.0, 1.6, 42.34], [0.15, 4.45, 42.34], [4.46, 3.05, 40.74], [1.54, 0.14, 40.74], [2.99, 4.44, 39.22], [0.15, 1.59, 39.23], [1.6, 2.98, 37.7], [4.39, 0.2, 37.71], [0.15, 4.45, 36.11], [3.0, 1.59, 36.11], [1.61, 0.2, 34.52], [4.39, 2.99, 34.52], [0.14, 1.59, 33.0], [3.0, 4.44, 33.0], [4.45, 0.16, 31.49], [1.54, 3.02, 31.49], [2.99, 1.59, 29.82], [0.15, 4.44, 29.93], [4.27, 3.33, 28.28], [1.71, 5.57, 28.27], [0.13, 1.59, 28.03]], "relaxed_positions_A": [[1.28, 3.2, 7.17], [5.66, 3.94, 7.8], [4.09, 4.57, 7.72], [2.75, 3.1, 8.34], [5.61, 1.12, 9.41], [0.09, 4.37, 9.54], [4.18, 5.61, 9.45], [1.35, 0.05, 9.78], [2.71, 4.44, 9.79], [2.79, 1.27, 9.52], [0.01, 2.7, 10.58], [1.56, 0.08, 11.58], [4.09, 0.01, 11.46], [2.87, 1.45, 11.6], [2.83, 4.28, 11.62], [4.12, 2.85, 11.7], [1.57, 2.84, 11.73], [5.64, 5.7, 12.63], [2.85, 4.12, 13.52], [2.85, 1.58, 13.52], [1.43, 2.85, 13.63], [4.28, 2.85, 13.63], [0.0, 1.58, 13.73], [0.0, 4.12, 13.73], [2.85, 0.0, 14.63], [4.43, 2.85, 15.53], [1.27, 2.85, 15.53], [0.0, 4.28, 15.64], [0.0, 1.43, 15.64], [1.27, 0.0, 15.75], [4.43, 0.0, 15.75], [2.85, 2.85, 16.65], [0.0, 1.27, 17.55], [0.0, 4.43, 17.55], [4.28, 0.0, 17.66], [1.43, 0.0, 17.66], [2.85, 4.43, 17.77], [2.85, 1.27, 17.77], [0.0, 2.85, 18.66], [1.58, 0.0, 19.56], [4.12, 0.0, 19.56], [2.85, 1.43, 19.67], [2.85, 4.28, 19.67], [4.12, 2.85, 19.78], [1.58, 2.85, 19.78], [-0.0, 0.05, 20.67], [2.85, 4.09, 21.58], [2.85, 1.57, 21.61], [1.39, 2.81, 21.71], [4.3, 2.81, 21.7], [-0.0, 1.64, 21.7], [-0.0, 4.18, 21.82], [2.85, 5.67, 22.61], [4.36, 2.96, 23.67], [1.33, 2.96, 23.68], [-0.0, 4.34, 23.61], [4.32, 1.48, 24.76], [1.43, 5.51, 24.04], [4.26, 5.51, 24.04], [2.85, 3.88, 24.72], [-0.01, 1.57, 25.73], [1.37, 1.47, 24.76], [2.84, 1.94, 25.52], [3.01, 4.47, 50.53], [1.45, 2.73, 50.27], [4.6, 0.5, 50.28], [0.18, 4.48, 48.74], [3.04, 1.62, 48.64], [1.64, 0.2, 47.07], [4.43, 3.04, 47.07], [0.19, 1.62, 45.55], [3.04, 4.47, 45.55], [4.49, 0.16, 44.03], [1.58, 3.09, 44.03], [3.04, 1.63, 42.44], [0.19, 4.48, 42.44], [4.5, 3.09, 40.85], [1.58, 0.17, 40.85], [3.04, 4.47, 39.33], [0.19, 1.62, 39.33], [1.64, 3.01, 37.8], [4.43, 0.24, 37.81], [0.19, 4.48, 36.22], [3.04, 1.63, 36.21], [1.65, 0.24, 34.62], [4.43, 3.02, 34.62], [0.19, 1.62, 33.1], [3.04, 4.47, 33.11], [4.5, 0.19, 31.6], [1.59, 3.05, 31.6], [3.05, 1.63, 29.94], [0.2, 4.48, 30.05], [4.34, 3.35, 28.42], [1.73, 5.65, 28.4], [0.11, 1.59, 27.76]], "largest_force_eV_per_A": 0.055}, "notes_on_the_results": {"warnings": ["MgAl₂O₄'s bare levels, and so the dipole, are those of its partly filled plane, and may be far from a real surface's. So may the line-up, where the crystals hardly bond.", "Cu₂ZnSiTe₄'s bare levels, and so the dipole, are those of its partly filled plane, and may be far from a real surface's. So may the line-up, where the crystals hardly bond.", "The joined cell has rearranged, moving an atom of O in MgAl₂O₄ by 2.8 Å, and another search could end elsewhere.", "Alone, the slab of MgAl₂O₄ has rearranged, moving an atom of O by 2.8 Å, much as in the joined cell. Its bare levels are that slab's, and the work is measured against it.", "Alone, the slab of Cu₂ZnSiTe₄ has rearranged, moving an atom of Cu by 1.3 Å, much as in the joined cell. Its bare levels are that slab's, and the work is measured against it.", "The comparison with measurements had each search's own bare slabs and joined cell, so it doesn't test a work that is found this way."], "why_null": "Values of valence_offset_eV, conduction_offset_eV, work_of_separation_J_per_m2, shortest_distance_across_A, interface_dipole_eV, alignment and bonding that aren't known to be sound are left out."}, "run_times": ["structure search with the learned potential PET-MAD and D3 (95 atoms): 202 s on 16 vCPUs (AMD EPYC).", "r²SCAN+rVV10 potentials and edges of a bulk crystal in our DFT code, 2 runs (8 to 14 atoms): 4 to 8 s each on 16 vCPUs (AMD EPYC).", "HSE06 band edges of a bulk crystal in our DFT code, 2 runs (8 to 14 atoms): 11 to 17 s each on 16 vCPUs (AMD EPYC, Intel Xeon).", "r²SCAN+rVV10 relaxation of a slab in our DFT code, 3 runs (32 to 95 atoms): 73 to 380 s each on 16 vCPUs (AMD EPYC).", "r²SCAN+rVV10 single point of a slab in our DFT code, 3 runs (32 to 95 atoms): 28 to 167 s each on 16 vCPUs (AMD EPYC, Intel Xeon).", "r²SCAN+rVV10 single point of the table's slab in our DFT code (63 atoms): 21 s on 16 vCPUs (AMD EPYC).", "r²SCAN+rVV10 single point of a slab in our DFT code, 4 runs (32 to 95 atoms): 34 to 335 s each on 8 vCPUs (AMD EPYC, Intel Xeon).", "potentials and band edges of a bulk crystal in our DFT code, in r²SCAN+rVV10, 2 runs (8 to 14 atoms): 9 to 12 s each on 16 vCPUs (AMD EPYC, Intel Xeon).", "search of a film's placings with the learned potential PET-MAD and D3 (95 atoms): 81 s on 16 vCPUs (Intel Xeon).", "r²SCAN+rVV10 relaxation of a slab in our DFT code (95 atoms): 295 s on 16 vCPUs (Intel Xeon).", "HSE06 band edges of MgAl₂O₄, at listed points and over the zone, in our DFT code (14 atoms): 17 s on 16 vCPUs (AMD EPYC).", "HSE06 band edges of Cu₂ZnSiTe₄, at listed points and over the zone, in our DFT code (8 atoms): 28 s on 16 vCPUs (AMD EPYC)."]}